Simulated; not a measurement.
{"step": "C2H2* → CHC* + H*", "face": "Al₃Ti(110)", "method": "r²SCAN+rVV10 single points in two plane-wave PAW programs, our DFT code and VASP 6.6.1 (at 600 eV, mostly on its GW or hard potentials, with real-space projectors and from a rough start in RPBE), on a saddle and the minima on its two sides, as rev-vdW-DF2 made them from a learned potential's path. They share the slab of 84 atoms, the k-mesh and the smearing. Both values are without spin, so that they can be compared. rev-vdW-DF2 found no moment at the saddle, though r²SCAN may have a lower, magnetic state. The minima needn't be the lowest states of the reactants and products, and a star marks what is adsorbed. This tests the programs, and says nothing of the functional's own error.", "bonded": {"before": "C to 2 Al; C to 2 Al and 1 Ti; H to 1 Ti", "top": "C to 2 Al; C to 2 Al and 1 Ti; H to 1 Ti", "after": "C to 2 Al; C to 2 Al and 1 Ti; H to 2 Al and 1 Ti"}, "top_above_the_minimum_before_it_eV": {"our DFT code": 0.471, "VASP": 0.469, "difference": "0.002 eV, 0.4% of their mean size"}, "top_above_the_minimum_after_it_eV": {"our DFT code": 0.095, "VASP": 0.097, "difference": "0.002 eV, of values near zero"}, "run_times": ["r²SCAN+rVV10 single point on a slab in our DFT code, with a search for lower electronic states, 3 runs (88 atoms): 89 to 178 s each on 16 vCPUs (AMD EPYC, Intel Xeon)."]}